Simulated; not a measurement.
{"material": "amorphous Sr₄₇Si₃₇Ta₁₆ oxide", "family": "silicate, aluminate and oxynitride glasses", "design": {"Al": 0, "Mg": 0, "Sr": 47, "La": 0, "Y": 0, "Sc": 0, "Ta": 16, "Ti": 0, "nitrogen": 0}, "nominal_atomic_percent": {"Sr": 18.01, "Si": 14.18, "Ta": 6.13, "O": 61.69}, "method": "One small cell of this glass, which a learned potential quenched from the melt. r²SCAN in the DFT code relaxed the atoms without spin, in a cell whose volume the potential had set, and HSE06 was run on the result. A gap lies between a cell's highest filled and lowest empty levels at Γ, so tail and defect states count. The formation energy is from the elements' crystals and O₂ and N₂ molecules, with no correction. The quench is many orders of magnitude faster than any real melt's, and the glass has no hydrogen or pores, so a deposited film may be denser or lighter. This composition may crystallise or unmix when it is really melted.", "check_against_measurements": "None of these values has been checked against measurements.", "atoms_in_the_cell": {"O": 52, "Si": 11, "Sr": 15, "Ta": 6}, "shows_crystalline_order": false, "formation_energy_ev_per_atom": -3.143, "r2scan_gap_ev": 3.953, "hse06_gap_ev": 5.069, "relaxation": {"converged": true, "steps": 8, "energy_change_ev": -0.221, "largest_force_left_ev_per_angstrom": 0.05}, "structure_from_the_learned_potential": {"cubic_cell_side_angstrom": 10.844, "positions_angstrom": {"O": [[4.471, 3.124, 0.293], [0.605, 7.401, 2.273], [2.016, 5.103, 3.776], [8.711, 1.267, 10.407], [0.846, 1.717, 1.072], [7.659, 9.856, 5.809], [7.68, 1.522, 7.83], [1.336, 9.746, 6.9], [7.758, 8.941, 0.701], [10.03, 7.926, 7.314], [9.033, 5.979, 2.78], [9.466, 5.647, 8.487], [2.093, 1.988, 8.628], [2.045, 8.235, 4.357], [7.994, 7.696, 9.162], [9.342, 2.143, 2.421], [8.644, 1.379, 5.37], [1.228, 4.471, 8.992], [6.454, 3.565, 1.991], [5.438, 7.939, 0.244], [4.567, 7.14, 6.344], [4.568, 3.023, 8.449], [7.414, 10.194, 9.172], [3.913, 8.14, 8.639], [6.228, 1.019, 4.527], [9.872, 9.405, 10.032], [4.791, 10.638, 6.468], [10.098, 2.273, 7.348], [10.45, 9.376, 5.003], [10.399, 4.03, 4.085], [1.567, 2.302, 3.718], [10.683, 6.603, 4.988], [6.465, 4.349, 9.737], [3.732, 5.466, 8.171], [2.246, 7.033, 10.425], [3.77, 1.943, 5.381], [8.075, 3.762, 6.305], [3.87, 10.679, 3.934], [8.17, 10.523, 3.29], [7.669, 6.844, 6.712], [1.925, 6.996, 7.036], [2.181, 3.81, 6.298], [3.898, 2.989, 2.737], [3.131, 8.23, 1.914], [4.651, 4.581, 4.895], [6.383, 7.918, 2.706], [6.153, 1.606, 9.969], [0.273, 4.556, 1.554], [1.276, 10.019, 2.52], [2.998, 10.002, 10.515], [5.54, 10.297, 1.423], [4.692, 5.445, 1.778]], "Si": [[4.691, 0.602, 5.076], [4.858, 3.863, 1.748], [7.536, 1.008, 9.362], [6.207, 8.861, 1.418], [3.487, 6.959, 7.542], [7.668, 0.194, 4.722], [8.616, 2.327, 6.732], [8.806, 6.953, 7.856], [8.325, 9.061, 10.008], [5.453, 3.121, 9.812], [1.746, 8.507, 2.748]], "Sr": [[7.986, 3.794, 3.863], [10.041, 10.557, 1.468], [1.635, 0.181, 4.771], [0.138, 6.226, 10.399], [3.129, 10.732, 8.221], [4.285, 6.87, 3.814], [10.823, 2.46, 9.72], [3.25, 0.614, 1.674], [7.053, 1.263, 1.67], [6.094, 8.801, 7.285], [8.416, 8.024, 4.282], [6.903, 5.919, 0.786], [10.7, 4.667, 6.609], [9.732, 10.395, 7.29], [6.034, 4.955, 7.096]], "Ta": [[2.691, 3.7, 8.112], [0.738, 8.173, 5.951], [3.52, 8.256, 10.729], [0.217, 2.84, 2.454], [0.028, 5.752, 3.239], [3.118, 3.636, 4.481]]}}, "structure_relaxed_by_dft": {"cubic_cell_side_angstrom": 10.844, "positions_angstrom": {"O": [[4.445, 3.189, 0.294], [0.6, 7.382, 2.252], [2.023, 5.08, 3.774], [8.696, 1.332, 10.384], [0.841, 1.701, 1.04], [7.673, 9.843, 5.828], [7.617, 1.573, 7.832], [1.348, 9.749, 6.904], [7.791, 8.983, 0.688], [10.063, 7.911, 7.302], [9.014, 5.969, 2.776], [9.462, 5.679, 8.546], [2.074, 1.963, 8.59], [2.005, 8.24, 4.344], [8.001, 7.79, 9.104], [9.375, 2.103, 2.458], [8.64, 1.372, 5.388], [1.206, 4.438, 8.933], [6.442, 3.56, 2.006], [5.467, 7.916, 0.259], [4.641, 7.096, 6.397], [4.548, 3.02, 8.468], [7.359, 10.254, 9.187], [3.935, 8.124, 8.676], [6.227, 0.981, 4.526], [9.844, 9.526, 9.96], [4.757, 10.605, 6.443], [10.071, 2.254, 7.367], [10.463, 9.396, 5.034], [10.395, 4.039, 4.072], [1.529, 2.287, 3.708], [10.669, 6.615, 4.963], [6.45, 4.368, 9.721], [3.724, 5.441, 8.186], [2.297, 6.964, 10.432], [3.784, 1.95, 5.366], [8.083, 3.769, 6.301], [3.857, 10.691, 3.902], [8.19, 10.513, 3.306], [7.714, 6.819, 6.702], [1.999, 7.045, 6.997], [2.166, 3.805, 6.305], [3.894, 2.999, 2.75], [3.121, 8.231, 1.91], [4.642, 4.604, 4.884], [6.431, 7.929, 2.704], [6.132, 1.646, 10.012], [0.256, 4.534, 1.543], [1.245, 10.005, 2.504], [2.94, 9.926, 10.524], [5.554, 10.296, 1.422], [4.712, 5.462, 1.805]], "Si": [[4.674, 0.592, 5.063], [4.849, 3.88, 1.768], [7.501, 1.06, 9.366], [6.23, 8.863, 1.41], [3.525, 6.938, 7.565], [7.668, 0.183, 4.738], [8.593, 2.326, 6.742], [8.824, 6.972, 7.863], [8.312, 9.134, 9.984], [5.429, 3.153, 9.825], [1.726, 8.49, 2.725]], "Sr": [[8.008, 3.757, 3.865], [10.048, 10.573, 1.433], [1.631, 0.181, 4.775], [0.209, 6.173, 10.404], [3.147, 10.706, 8.238], [4.255, 6.891, 3.82], [0.007, 2.453, 9.705], [3.238, 0.585, 1.666], [7.062, 1.252, 1.683], [6.094, 8.806, 7.307], [8.441, 8.04, 4.288], [6.897, 5.886, 0.811], [10.683, 4.663, 6.61], [9.762, 10.387, 7.288], [6.016, 4.945, 7.138]], "Ta": [[2.686, 3.672, 8.1], [0.748, 8.188, 5.952], [3.536, 8.206, 10.745], [0.245, 2.816, 2.428], [10.835, 5.732, 3.253], [3.131, 3.645, 4.48]]}}, "run_times": ["a learned potential's quench at 7 K/ps in LAMMPS, 4 melts to a run, 4 runs (399 to 403 atoms): 3,798 to 4,725 s each on 4 vCPUs (AMD EPYC).", "a learned potential's quench of 6 small cells in LAMMPS (78 atoms): 138 s on 4 vCPUs (Intel Xeon).", "r²SCAN relaxation, 6 runs (78 to 84 atoms): 33 to 142 s each on 16 vCPUs (AMD EPYC, Intel Xeon).", "r²SCAN single point, 6 runs (78 to 84 atoms): 6 to 18 s each on 16 vCPUs (AMD EPYC, Intel Xeon).", "HSE06 single point, 6 runs (78 to 84 atoms): 13 to 56 s each on 16 vCPUs (AMD EPYC, Intel Xeon)."]}